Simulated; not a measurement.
{"material": "Pmmn Cu₃Al(100) on R3m InSe(0001)", "family": "metals on semiconductors and insulators", "design": {"substrate": "InSe R3m", "film": "Cu3Al", "fit": 1}, "method": "One abrupt interface between two stoichiometric slabs in vacuum, at 0 K, with the film strained to the substrate. Indices are on the axes of each space group's standard setting. Each crystal was relaxed beforehand in r²SCAN+rVV10 in VASP. The learned potential PET-MAD ranked its faces and endings, and with D3 chose the arrangement, and but for magnetic metals and some other magnets set the film's thinning and inner displacements and each slab's far face, which DFT holds as they are. r²SCAN+rVV10 in our DFT code (PAW, 480 eV, dipole correction) relaxed up to 6 Å on each side of the interface, and the same atoms of each slab alone, for up to three pairs of endings. The values are those of the pair with the highest work of separation less the cost of its two cuts, which is the potential's less what the bare slabs gain in DFT. Band edges are those of the unstrained bulk crystals in HSE06, plus any spin–orbit shift from r²SCAN in VASP, lined up by the atoms' potentials in each slab's middle, and followed to the interface along any field there.", "check_against_measurements": {"summary": "The barriers were compared with published measurements on 249 pairs, whatever face was measured and with a pair's two barriers related by its measured gap, and were 0.45 eV off for electrons and 0.53 for holes (root mean square), with the largest misses on wide gaps. Their differences between two substrates under one metal beat predicting none, though for electrons only narrowly without the gaps of over 5 eV, but those between two metals on one substrate didn't: they were 0.44 eV off against 0.38, though 70% of those measured at 0.2 eV or more had the right sign. The works were compared with those of 62 pairs, mostly from liquid drops on ceramics or glass and then raised by 28% (the median by which the solid metals' calculated surface energies exceed their liquids' measured surface tensions), and were 0.76 J/m² too high on average, most of all on nitrides, SiC and diamond, and their differences were worse than predicting none (1.04 against 0.54 J/m²). The dipole is unchecked. Where two metals' barriers were calculated to differ by 0.65 eV or more, the measured difference was typically a third of that, so a ranking of metals is the calculation's, and may not hold in real contacts. The 25 electron barriers that were calculated at 0.6 eV or less, with 1.5 eV or more for holes, were 0.5 eV too low on average. About a fifth of the library was added after this comparison: most of its magnets, ordered alloys and semimetals, every crystal of over 24 atoms, and those with Pr, Nd or a noble gas. Eleven electron barriers with those metals, seven of them Cr's, were then 0.77 eV off, or 0.43 without Cr on BN, which was 2.2 eV too low. Three more were stopped unfinished.", "properties": {"electron barrier": {"bar": "missed, with an error in a change of substrate of 0.63 eV, against a bar of 0.40 and 1.31 for predicting no change", "least_change_taken_as_resolved": "0.65 eV"}, "hole barrier": {"bar": "missed, with an error in a change of substrate of 0.80 eV, against a bar of 0.40 and 1.71 for predicting no change", "least_change_taken_as_resolved": "0.8 eV"}}, "failed": {"a barrier's change between two metals on one substrate": "an error of 0.44 eV, against a bar of 0.40 and 0.38 for predicting no change", "work of separation": "an error in a change of 1.04 J/m², against a bar of 0.45 and 0.54 for predicting no change"}}, "known_limit": "Against measurements of liquid metals on crystals with a gap, this method's works of separation did worse than predicting no change. They are those of ideal, clean faces, and can be many times the measured ones, above all on diamond, SiC and nitrides. Our DFT code often warns that a k-mesh, which is shifted off Γ, lacks the crystal's symmetry. For 107 bulk crystals with that warning, the HSE06 gaps were within 0.1 eV of VASP's. Its effect on the slabs is untested.", "warnings": ["Nothing tests whether the two crystals would react, or whether this interface could be grown. Other faces, endings or oxygen contents can give very different values."], "caution": "Some of these results are doubtful; see the notes after them.", "substrate": {"formula": "InSe", "space_group": "R3m", "lattice_lengths_A": [4.022, 4.022, 25.297], "face": "(0001)", "cells_in_the_ending": 1, "outer_planes_before_relaxing": "Se, In at 1.3 Å", "hse06_gap_eV": 1.12, "r2scan_rvv10_gap_without_spin_orbit_coupling_eV": 0.8, "spin_orbit_coupling_included": true, "bare_ionisation_energy_eV": 5.68, "bare_electron_affinity_eV": 4.55}, "film": {"formula": "Cu3Al", "space_group": "Pmmn", "lattice_lengths_A": [4.175, 5.096, 4.498], "face": "(100)", "cells_in_the_ending": 1, "outer_planes_before_relaxing": "Cu₃Al, Cu₃Al at 2.1 Å", "note": "The lattice lengths are the unstrained crystal's, and the bare levels the strained film's.", "bare_work_function_eV": 4.87}, "fit": "4 cells of Cu₃Al(100) on 7 of InSe(0001), with [012] along [41-50], in 98.1 Å² and 180 atoms; the film is strained by +4.4% and +2.4% in the plane and −1.7% along its normal", "values": {"electron_barrier_eV": -0.13, "hole_barrier_eV": 1.26, "work_of_separation_J_per_m2": 0.52, "shortest_distance_across_A": 2.47, "interface_dipole_eV": 0.45}, "standard_errors": {"electron_barrier_eV": 0.2, "hole_barrier_eV": 0.2, "interface_dipole_eV": 0.2}, "definitions": {"electron_barrier_eV": "The substrate's conduction edge less the Fermi level.", "hole_barrier_eV": "The Fermi level less the substrate's valence edge.", "work_of_separation_J_per_m2": "The energy to part the interface into two relaxed slabs, with the film still strained.", "shortest_distance_across_A": "The shortest distance between an atom of the substrate and one of the film.", "interface_dipole_eV": "How far joining raises the film's levels against the substrate's, from where a common vacuum level puts them.", "standard_errors": "Rough allowances for tied endings, a field in a slab, charge in r²SCAN's bands or a semimetal's gap on the k-mesh. They aren't statistical, and leave out the method's own error."}, "search": ["the learned potential PET-MAD, with D3's dispersion, relaxed 32 placings, and has a work of separation of 0.77 J/m² for this one", "InSe ends, before relaxing and in one cell of its face, in Se, In at 1.3 Å", "Cu₃Al ends, before relaxing and in one cell of its face, in Cu₃Al, Cu₃Al at 2.1 Å"], "other_endings": [], "bonding": "shortest distance across 2.47 Å (Cu–Se, the film's atom first); contacts within 1.17 times their covalent radii and 0.7 Å of both atoms' shortest: Cu–Se 9.2 per nm² at 2.47–2.90 Å", "structure": {"cell_A": [[-2.011, 10.449, 0.0], [-8.044, -6.966, 0.0], [0.0, 0.0, 48.0]], "symbols": "Se In In Se Se In In Se Se In In Se Se In In Se Se In In Se Se In In Se Se In In Se Se In In Se Se In In Se Se In In Se Se In In Se Se In In Se Se In In Se Se In In Se Se In In Se Se In In Se Se In In Se Se In In Se Se In In Se Se In In Se Se In In Se Cu Cu Cu Al Cu Cu Cu Al Cu Cu Cu Al Cu Cu Cu Al Cu Cu Cu Al Cu Cu Cu Al Cu Cu Cu Al Cu Cu Cu Al Cu Cu Cu Al Cu Cu Cu Al Cu Cu Cu Al Cu Cu Cu Al Cu Cu Cu Al Cu Cu Cu Al Cu Cu Cu Al Cu Cu Cu Al Cu Cu Cu Al Cu Cu Cu Al Cu Cu Cu Al Cu Cu Cu Al Cu Cu Cu Al Cu Cu Cu Al Cu Cu Cu Al Cu Cu Cu Al", "substrate_atoms": 84, "positions_from_the_learned_potential_A": [[-4.02, 0.01, 6.53], [-6.03, -1.15, 7.8], [-6.03, -1.16, 10.6], [-4.02, 6.97, 11.87], [-6.03, -1.16, 14.97], [-4.02, -2.32, 16.24], [-4.02, -2.32, 19.03], [-6.03, -1.16, 20.3], [-4.02, -2.32, 23.4], [-6.04, -3.48, 24.65], [-7.99, -0.03, 27.52], [-4.02, -2.3, 28.77], [-6.03, 3.49, 6.53], [-8.04, 2.33, 7.8], [-8.04, 2.32, 10.6], [-4.02, 0.0, 11.87], [-8.04, 2.32, 14.97], [-6.03, 1.16, 16.24], [-6.03, 1.16, 19.03], [-8.04, 2.32, 20.3], [-6.03, 1.16, 23.4], [-8.04, 0.01, 24.68], [-10.01, 3.39, 27.46], [-6.0, 1.19, 28.94], [-2.01, 3.49, 6.53], [-4.02, 2.33, 7.8], [-4.02, 2.32, 10.6], [-0.0, 0.0, 11.87], [-4.02, 2.32, 14.97], [-2.01, 1.16, 16.24], [-2.01, 1.16, 19.03], [-4.02, 2.32, 20.3], [-2.01, 1.16, 23.4], [-4.03, 0.01, 24.66], [-5.96, 3.44, 27.47], [-1.95, 1.08, 28.84], [-4.02, 6.97, 6.53], [-6.03, 5.81, 7.8], [-6.03, 5.81, 10.6], [-2.01, 3.48, 11.87], [-6.03, 5.81, 14.97], [-4.02, 4.64, 16.24], [-4.02, 4.64, 19.03], [-6.03, 5.81, 20.3], [-4.02, 4.64, 23.4], [-6.03, 3.48, 24.66], [-6.01, -3.5, 27.46], [-3.96, 4.64, 28.83], [-6.03, -3.48, 6.53], [-8.04, -4.64, 7.8], [-8.04, -4.64, 10.6], [-6.03, 3.48, 11.87], [-8.04, -4.64, 14.97], [-8.04, 4.64, 16.24], [-8.04, 4.64, 19.03], [-8.04, -4.64, 20.3], [-8.04, 4.64, 23.4], [-2.01, 10.44, 24.65], [-2.0, 3.42, 27.45], [-8.0, 4.6, 28.74], [-8.04, 0.01, 6.53], [-2.01, 5.81, 7.8], [-2.01, 5.81, 10.6], [-6.03, -3.48, 11.87], [-2.01, 5.81, 14.97], [-8.04, -2.32, 16.24], [-8.04, -2.32, 19.03], [-2.01, 5.81, 20.3], [-8.04, -2.32, 23.4], [-2.02, 3.48, 24.65], [-3.98, 6.95, 27.48], [-8.05, -2.4, 28.8], [-8.04, -6.96, 6.53], [-2.01, -1.15, 7.8], [-2.01, -1.16, 10.6], [-8.04, 0.0, 11.87], [-2.01, -1.16, 14.97], [-2.01, 8.13, 16.24], [-2.01, 8.13, 19.03], [-2.01, -1.16, 20.3], [-2.01, 8.13, 23.4], [-4.02, 6.97, 24.66], [-4.02, 0.04, 27.47], [-1.98, 8.06, 28.92], [-7.73, 0.36, 41.39], [-6.22, 4.71, 41.39], [-8.23, 2.98, 41.39], [-5.72, 2.1, 41.47], [-7.73, 4.42, 39.36], [-5.22, 3.54, 39.38], [-7.22, 1.81, 39.37], [-9.73, 2.67, 39.39], [-7.73, 0.36, 37.35], [-6.21, 4.71, 37.35], [-8.23, 2.96, 37.34], [-5.72, 2.1, 37.35], [-7.72, 4.41, 35.33], [-5.22, 3.54, 35.32], [-7.22, 1.81, 35.31], [-9.72, 2.67, 35.31], [-7.74, 0.38, 33.27], [-6.24, 4.68, 33.29], [-8.19, 2.98, 33.27], [-5.7, 2.09, 33.29], [-7.72, 4.42, 31.18], [-5.19, 3.56, 31.29], [-7.21, 1.79, 31.25], [-9.73, 2.69, 31.34], [-4.71, -3.12, 41.39], [-3.21, 1.23, 41.39], [-5.21, -0.5, 41.39], [-2.7, -1.38, 41.47], [-4.71, 0.94, 39.36], [-2.2, 0.06, 39.38], [-4.2, -1.67, 39.37], [-6.72, -0.81, 39.39], [-4.71, -3.13, 37.35], [-3.19, 1.23, 37.35], [-5.21, -0.52, 37.34], [-2.71, -1.38, 37.35], [-4.7, 0.93, 35.31], [-2.2, 0.05, 35.32], [-4.2, -1.66, 35.32], [-6.71, -0.81, 35.3], [-4.71, -3.09, 33.31], [-3.2, 1.21, 33.28], [-5.18, -0.52, 33.26], [-2.71, -1.38, 33.25], [-4.72, 0.94, 31.24], [-2.18, 0.08, 31.22], [-4.23, -1.71, 31.19], [-6.72, -0.84, 31.35], [-0.69, 0.36, 41.39], [-7.23, -2.26, 41.39], [-1.19, 2.98, 41.39], [-6.72, -4.87, 41.47], [-8.73, -2.55, 39.36], [-6.22, -3.42, 39.38], [-8.22, -5.15, 39.37], [-2.69, 2.67, 39.39], [-0.69, 0.36, 37.35], [-7.22, -2.26, 37.35], [-1.19, 2.96, 37.34], [-6.73, -4.86, 37.35], [-8.74, -2.55, 35.32], [-6.22, -3.42, 35.32], [-8.23, -5.15, 35.31], [-2.69, 2.66, 35.3], [-0.72, 0.36, 33.31], [-7.25, -2.28, 33.32], [-1.17, 2.98, 33.28], [-6.7, -4.89, 33.3], [-8.72, -2.57, 31.2], [-6.22, -3.44, 31.33], [-8.22, -5.18, 31.3], [-2.71, 2.69, 31.35], [-3.7, 3.84, 41.39], [-2.2, 8.19, 41.39], [-4.2, 6.46, 41.39], [-1.69, 5.58, 41.47], [-3.71, 7.9, 39.36], [-9.24, 0.06, 39.38], [-3.2, 5.3, 39.37], [-5.71, 6.16, 39.39], [-3.7, 3.84, 37.35], [-2.19, 8.19, 37.35], [-4.21, 6.45, 37.34], [-1.7, 5.59, 37.35], [-3.7, 7.9, 35.31], [-9.23, 0.06, 35.31], [-3.19, 5.31, 35.32], [-5.7, 6.15, 35.3], [-3.72, 3.87, 33.33], [-2.19, 8.19, 33.31], [-4.18, 6.44, 33.27], [-1.7, 5.58, 33.24], [-3.69, 7.9, 31.28], [-9.24, 0.07, 31.25], [-3.23, 5.27, 31.22], [-5.74, 6.16, 31.35]], "relaxed_positions_A": [[-4.02, 0.01, 6.53], [-6.03, -1.15, 7.8], [-6.03, -1.16, 10.6], [-4.02, 6.97, 11.87], [-6.03, -1.16, 14.97], [-4.02, -2.32, 16.24], [-4.02, -2.32, 19.03], [-6.03, -1.16, 20.3], [-4.02, -2.32, 23.4], [-6.03, -3.49, 24.66], [-8.0, 0.03, 27.52], [-4.02, -2.26, 28.76], [-6.03, 3.49, 6.53], [-8.04, 2.33, 7.8], [-8.04, 2.32, 10.6], [-4.02, 0.0, 11.87], [-8.04, 2.32, 14.97], [-6.03, 1.16, 16.24], [-6.03, 1.16, 19.03], [-8.04, 2.32, 20.3], [-6.03, 1.16, 23.4], [-8.04, -0.0, 24.68], [-10.04, 3.41, 27.47], [-6.01, 1.21, 28.97], [-2.01, 3.49, 6.53], [-4.02, 2.33, 7.8], [-4.02, 2.32, 10.6], [0.0, 0.0, 11.87], [-4.02, 2.32, 14.97], [-2.01, 1.16, 16.24], [-2.01, 1.16, 19.03], [-4.02, 2.32, 20.3], [-2.01, 1.16, 23.4], [-4.03, 0.0, 24.66], [-5.97, 3.46, 27.47], [-1.98, 1.11, 28.84], [-4.02, 6.97, 6.53], [-6.03, 5.81, 7.8], [-6.03, 5.81, 10.6], [-2.01, 3.48, 11.87], [-6.03, 5.81, 14.97], [-4.02, 4.64, 16.24], [-4.02, 4.64, 19.03], [-6.03, 5.81, 20.3], [-4.02, 4.64, 23.4], [-6.03, 3.48, 24.66], [-6.02, -3.48, 27.46], [-3.96, 4.68, 28.82], [-6.03, -3.48, 6.53], [-8.04, -4.64, 7.8], [-8.04, -4.64, 10.6], [-6.03, 3.48, 11.87], [-8.04, -4.64, 14.97], [-8.04, 4.64, 16.24], [-8.04, 4.64, 19.03], [-8.04, -4.64, 20.3], [-8.04, 4.64, 23.4], [-2.01, 10.44, 24.66], [-2.0, 3.45, 27.44], [-8.01, 4.63, 28.76], [-8.04, 0.01, 6.53], [-2.01, 5.81, 7.8], [-2.01, 5.81, 10.6], [-6.03, -3.48, 11.87], [-2.01, 5.81, 14.97], [-8.04, -2.32, 16.24], [-8.04, -2.32, 19.03], [-2.01, 5.81, 20.3], [-8.04, -2.32, 23.4], [-2.01, 3.48, 24.65], [-3.96, 7.0, 27.47], [-8.06, -2.36, 28.8], [-8.04, -6.96, 6.53], [-2.01, -1.15, 7.8], [-2.01, -1.16, 10.6], [-8.04, 0.0, 11.87], [-2.01, -1.16, 14.97], [-2.01, 8.13, 16.24], [-2.01, 8.13, 19.03], [-2.01, -1.16, 20.3], [-2.01, 8.13, 23.4], [-4.02, 6.97, 24.66], [-4.04, 0.07, 27.45], [-1.98, 8.1, 28.97], [-7.72, 0.36, 41.4], [-6.21, 4.71, 41.4], [-8.22, 2.98, 41.4], [-5.71, 2.1, 41.48], [-7.72, 4.42, 39.37], [-5.21, 3.54, 39.38], [-7.21, 1.81, 39.38], [-9.72, 2.67, 39.39], [-7.72, 0.36, 37.35], [-6.2, 4.71, 37.35], [-8.22, 2.96, 37.35], [-5.71, 2.1, 37.35], [-7.72, 4.4, 35.34], [-5.23, 3.54, 35.32], [-7.22, 1.81, 35.32], [-9.73, 2.67, 35.31], [-7.73, 0.38, 33.3], [-6.23, 4.68, 33.3], [-8.2, 2.97, 33.28], [-5.7, 2.07, 33.3], [-7.73, 4.43, 31.2], [-5.21, 3.55, 31.31], [-7.22, 1.8, 31.27], [-9.74, 2.69, 31.36], [-4.7, -3.13, 41.4], [-3.2, 1.23, 41.4], [-5.2, -0.5, 41.4], [-2.69, -1.39, 41.48], [-4.7, 0.93, 39.37], [-2.19, 0.06, 39.38], [-4.19, -1.67, 39.38], [-6.71, -0.81, 39.39], [-4.7, -3.13, 37.35], [-3.18, 1.22, 37.35], [-5.2, -0.52, 37.35], [-2.7, -1.38, 37.35], [-4.7, 0.92, 35.32], [-2.21, 0.05, 35.32], [-4.19, -1.66, 35.33], [-6.71, -0.81, 35.31], [-4.71, -3.09, 33.32], [-3.18, 1.2, 33.29], [-5.18, -0.53, 33.28], [-2.7, -1.39, 33.25], [-4.7, 0.94, 31.27], [-2.18, 0.08, 31.23], [-4.21, -1.71, 31.2], [-6.72, -0.83, 31.37], [-0.68, 0.36, 41.4], [-7.22, -2.26, 41.4], [-1.18, 2.98, 41.4], [-6.71, -4.87, 41.48], [-8.72, -2.55, 39.37], [-6.21, -3.43, 39.38], [-8.21, -5.15, 39.38], [-2.69, 2.67, 39.39], [-0.68, 0.36, 37.35], [-7.21, -2.26, 37.35], [-1.18, 2.96, 37.35], [-6.72, -4.86, 37.35], [-8.74, -2.56, 35.33], [-6.22, -3.42, 35.32], [-8.23, -5.16, 35.32], [-2.69, 2.66, 35.31], [-0.72, 0.36, 33.32], [-7.25, -2.28, 33.33], [-1.17, 2.97, 33.29], [-6.69, -4.9, 33.31], [-8.71, -2.56, 31.22], [-6.23, -3.42, 31.35], [-8.22, -5.17, 31.32], [-2.71, 2.7, 31.37], [-3.7, 3.84, 41.4], [-2.19, 8.19, 41.4], [-4.19, 6.46, 41.4], [-1.68, 5.58, 41.48], [-3.7, 7.9, 39.37], [-9.23, 0.06, 39.38], [-3.19, 5.3, 39.38], [-5.7, 6.16, 39.39], [-3.7, 3.84, 37.35], [-2.18, 8.19, 37.35], [-4.2, 6.45, 37.35], [-1.69, 5.59, 37.35], [-3.71, 7.89, 35.31], [-9.24, 0.06, 35.31], [-3.19, 5.3, 35.33], [-5.71, 6.15, 35.3], [-3.72, 3.87, 33.34], [-2.18, 8.18, 33.32], [-4.18, 6.43, 33.29], [-1.69, 5.56, 33.25], [-3.69, 7.9, 31.3], [-9.23, 0.06, 31.28], [-3.22, 5.27, 31.23], [-5.74, 6.16, 31.37]], "largest_force_eV_per_A": 0.06}, "notes_on_the_results": {"warnings": ["The Fermi level has reached r²SCAN's own conduction band, whose carriers hold it back, so the barriers are less sure. The edges are read just behind the relaxed atoms.", "A negative barrier's size isn't reliable, since the edges were corrected after the charge had settled, and the k-mesh misses the band's extremum. It means that there is little or no barrier, and that the other is about the gap."]}, "run_times": ["structure search with the learned potential PET-MAD and D3 (180 atoms): 190 s on 16 vCPUs (AMD EPYC).", "r²SCAN+rVV10 potentials and edges of a bulk crystal in our DFT code (4 atoms): 8 s on 16 vCPUs (Intel Xeon).", "HSE06 band edges of a bulk crystal in our DFT code (4 atoms): 13 s on 16 vCPUs (AMD EPYC).", "r²SCAN+rVV10 relaxation of a slab in our DFT code, 3 runs (84 to 180 atoms): 51 to 537 s each on 16 vCPUs (AMD EPYC, Intel Xeon).", "r²SCAN+rVV10 single point of a slab in our DFT code (180 atoms): 848 s on 60 vCPUs (Intel Xeon).", "r²SCAN+rVV10 single point of a slab in our DFT code, 2 runs (84 to 96 atoms): 145 to 199 s each on 16 vCPUs (AMD EPYC, Intel Xeon)."]}